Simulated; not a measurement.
{"material": "P4/mbm Hf₃Si₂(110) on R-3m Ba₃P₂O₈(0001)", "family": "metals on semiconductors and insulators", "design": {"substrate": "Ba3P2O8", "film": "Hf3Si2", "fit": 1}, "method": "One abrupt interface between two stoichiometric slabs in vacuum, at 0 K, with the film strained to the substrate. Indices are on the axes of each space group's standard setting. Each crystal was relaxed beforehand in r²SCAN+rVV10 in VASP. The learned potential PET-MAD ranked its faces and endings, and with D3 chose the arrangement, and but for magnetic metals and some other magnets set the film's thinning and inner displacements and each slab's far face, which DFT holds as they are. r²SCAN+rVV10 in our DFT code (PAW, 480 eV, dipole correction) relaxed up to 6 Å on each side of the interface, and the same atoms of each slab alone, for up to three pairs of endings. The values are those of the pair with the highest work of separation less the cost of its two cuts, which is the potential's less what the bare slabs gain in DFT. Band edges are those of the unstrained bulk crystals in HSE06, plus any spin–orbit shift from r²SCAN in VASP, lined up by the atoms' potentials in each slab's middle, and followed to the interface along any field there.", "check_against_measurements": {"summary": "The barriers were compared with published measurements on 249 pairs, whatever face was measured and with a pair's two barriers related by its measured gap, and were 0.45 eV off for electrons and 0.53 for holes (root mean square), with the largest misses on wide gaps. Their differences between two substrates under one metal beat predicting none, though for electrons only narrowly without the gaps of over 5 eV, but those between two metals on one substrate didn't: they were 0.44 eV off against 0.38, though 70% of those measured at 0.2 eV or more had the right sign. The works were compared with those of 62 pairs, mostly from liquid drops on ceramics or glass and then raised by 28% (the median by which the solid metals' calculated surface energies exceed their liquids' measured surface tensions), and were 0.76 J/m² too high on average, most of all on nitrides, SiC and diamond, and their differences were worse than predicting none (1.04 against 0.54 J/m²). The dipole is unchecked. Where two metals' barriers were calculated to differ by 0.65 eV or more, the measured difference was typically a third of that, so a ranking of metals is the calculation's, and may not hold in real contacts. The 25 electron barriers that were calculated at 0.6 eV or less, with 1.5 eV or more for holes, were 0.5 eV too low on average. About a fifth of the library was added after this comparison: most of its magnets, ordered alloys and semimetals, every crystal of over 24 atoms, and those with Pr, Nd or a noble gas. Eleven electron barriers with those metals, seven of them Cr's, were then 0.77 eV off, or 0.43 without Cr on BN, which was 2.2 eV too low. Three more were stopped unfinished.", "properties": {"electron barrier": {"bar": "missed, with an error in a change of substrate of 0.63 eV, against a bar of 0.40 and 1.31 for predicting no change", "least_change_taken_as_resolved": "0.65 eV"}, "hole barrier": {"bar": "missed, with an error in a change of substrate of 0.80 eV, against a bar of 0.40 and 1.71 for predicting no change", "least_change_taken_as_resolved": "0.8 eV"}}, "failed": {"a barrier's change between two metals on one substrate": "an error of 0.44 eV, against a bar of 0.40 and 0.38 for predicting no change", "work of separation": "an error in a change of 1.04 J/m², against a bar of 0.45 and 0.54 for predicting no change"}}, "known_limit": "Against measurements of liquid metals on crystals with a gap, this method's works of separation did worse than predicting no change. They are those of ideal, clean faces, and can be many times the measured ones, above all on diamond, SiC and nitrides. Our DFT code often warns that a k-mesh, which is shifted off Γ, lacks the crystal's symmetry. For 107 bulk crystals with that warning, the HSE06 gaps were within 0.1 eV of VASP's. Its effect on the slabs is untested.", "warnings": ["Nothing tests how far the two crystals would react in time, or whether this interface could be grown. Other faces, endings or oxygen contents can give very different values."], "caution": "Some of these results are doubtful; see the notes after them.", "substrate": {"formula": "Ba3P2O8", "space_group": "R-3m", "lattice_lengths_A": [5.575, 5.575, 20.902], "face": "(0001)", "cells_in_the_ending": 1, "outer_planes_before_relaxing": "Ba, O₃ at 0.5 Å, P at 1.1 Å, BaO₂ at 2.6 Å", "on_the_relaxed_bare_face": "each element's outermost atom lies at a depth of 0.0 Å for Ba, 0.4 Å for O and 0.9 Å for P", "hse06_gap_eV": 7.06, "r2scan_rvv10_gap_without_spin_orbit_coupling_eV": 5.98, "spin_orbit_coupling_included": true, "bare_ionisation_energy_eV": 5.31, "bare_electron_affinity_eV": -1.75}, "film": {"formula": "Hf3Si2", "space_group": "P4/mbm", "lattice_lengths_A": [6.986, 6.986, 3.644], "face": "(110)", "cells_in_the_ending": 1, "outer_planes_before_relaxing": "Si, Hf at 0.5 Å, Hf₂ at 1.2 Å, Hf at 2.0 Å", "on_the_relaxed_bare_face": "each element's outermost atom lies at a depth of 0.0 Å for Si and 0.6 Å for Hf", "note": "The lattice lengths are the unstrained crystal's, and the bare levels the strained film's.", "bare_work_function_eV": 4.48}, "fit": "3 cells of Hf₃Si₂(110) on 4 of Ba₃P₂O₈(0001), with [1-10] along [10-10], in 107.7 Å² and 246 atoms; the film is strained by +2.0% and −2.3% in the plane and +0.2% along its normal", "values": {"electron_barrier_eV": 2.33, "hole_barrier_eV": 4.73, "work_of_separation_J_per_m2": 0.99, "shortest_distance_across_A": 2.01, "interface_dipole_eV": 3.9}, "standard_errors": {}, "definitions": {"electron_barrier_eV": "The substrate's conduction edge less the Fermi level.", "hole_barrier_eV": "The Fermi level less the substrate's valence edge.", "work_of_separation_J_per_m2": "The energy to part the interface into two relaxed slabs, with the film still strained.", "shortest_distance_across_A": "The shortest distance between an atom of the substrate and one of the film.", "interface_dipole_eV": "How far joining raises the film's levels against the substrate's, from where a common vacuum level puts them."}, "search": ["the learned potential PET-MAD, with D3's dispersion, relaxed 30 placings of 3 pairs of endings, and has a work of separation of 1.05 J/m² for this one", "Ba₃P₂O₈ ends, before relaxing and in one cell of its face, in Ba, O₃ at 0.5 Å, P at 1.1 Å, BaO₂ at 2.6 Å", "Hf₃Si₂ ends, before relaxing and in one cell of its face, in Si, Hf at 0.5 Å, Hf₂ at 1.2 Å, Hf at 2.0 Å"], "other_endings": ["in the same DFT with Hf₃Si₂ ending in Hf, Hf₂ at 0.8 Å, Hf at 1.5 Å, Si at 2.0 Å, which ranks 0.13 J/m² behind: electron barrier 2.11 eV, hole barrier 4.95 eV, dipole +3.79 eV and work of separation 0.83 J/m², with a bare work function of 4.15 eV for Hf₃Si₂ and Hf–O nearest across (its joined cell's furthest atom, of O, moved 1.78 Å; less sure, for a field in a slab and a rearranged joined cell)", "in the same DFT with Hf₃Si₂ ending in Si, Hf₂Si₂ at 1.2 Å, Si at 2.4 Å, Hf at 2.9 Å, which ranks 0.47 J/m² behind: electron barrier 3.65 eV, hole barrier 3.41 eV, dipole +2.73 eV and work of separation 0.50 J/m², with a bare work function of 4.63 eV for Hf₃Si₂ and Si–O nearest across (its joined cell's furthest atom, of O, moved 0.68 Å)"], "bonding": "shortest distance across 2.01 Å (Hf–O, the film's atom first); contacts within 1.17 times their covalent radii and 0.7 Å of both atoms' shortest: Hf–O 2.8 per nm² at 2.01–2.09 Å, Si–Ba 3.7 per nm² at 3.30–3.66 Å, Hf–Ba 4.6 per nm² at 3.85–4.33 Å", "structure": {"cell_A": [[0.0, 9.656, 0.0], [-11.15, 0.0, 0.0], [0.0, 0.0, 50.4]], "symbols": "Ba O O O P O Ba O P O O O Ba Ba O O O P O Ba O P O O O Ba Ba O O O P O Ba O P O O O Ba Ba O O O P O Ba O P O O O Ba Ba O O O P O Ba O P O O O Ba Ba O O O P O Ba O P O O O Ba Ba O O O P O Ba O P O O O Ba Ba O O O P O Ba O P O O O Ba Ba O O O P O Ba O P O O O Ba Ba O O O P O Ba O P O O O Ba Ba O O O P O Ba O P O O O Ba Ba O O O P O Ba O P O O O Ba Hf Hf Si Si Si Hf Hf Hf Hf Si Hf Hf Si Si Si Hf Hf Hf Hf Si Hf Hf Si Si Si Hf Hf Hf Hf Si Hf Hf Si Si Si Hf Hf Hf Hf Si Hf Hf Si Si Si Hf Hf Hf Hf Si Hf Hf Si Si Si Hf Hf Hf Hf Si Hf Hf Si Si Si Hf Hf Hf Hf Si Hf Hf Si Si Si Hf Hf Hf Hf Si Hf Hf Si Si Si Hf Hf Hf Hf Si", "substrate_atoms": 156, "positions_from_the_learned_potential_A": [[-2.79, 4.83, 7.49], [-1.53, 2.33, 7.93], [-4.04, 2.34, 7.93], [-2.8, 0.16, 7.92], [-2.79, 1.61, 8.46], [-2.79, 1.6, 10.01], [-5.57, 3.22, 9.96], [-2.79, 4.83, 10.02], [-8.36, 4.83, 11.56], [-4.05, 4.1, 12.08], [-7.1, 4.1, 12.08], [-5.58, 1.45, 12.08], [-2.79, 1.61, 12.62], [-5.58, 3.22, 14.34], [-4.32, 0.73, 14.88], [-1.26, 0.73, 14.88], [-2.79, 3.37, 14.88], [-8.36, 4.83, 15.42], [-5.58, 0.0, 16.95], [-2.79, 1.61, 16.97], [-5.58, 3.22, 16.98], [-5.58, 3.22, 18.52], [-6.83, 2.49, 19.05], [-4.32, 2.49, 19.05], [-5.58, 4.67, 19.05], [-5.58, 0.0, 19.59], [-2.79, 1.61, 21.31], [-4.33, 4.02, 21.98], [-6.84, 4.03, 21.97], [-5.59, 1.82, 21.89], [-5.59, 3.26, 22.48], [-5.6, 3.19, 24.01], [-5.58, 0.12, 24.01], [-2.81, 1.73, 23.9], [-2.8, 1.67, 25.44], [-4.06, 0.96, 25.95], [-1.57, 0.88, 25.93], [-2.75, 3.09, 26.04], [-5.58, 3.11, 26.72], [-5.57, 9.65, 7.49], [-4.32, 7.16, 7.93], [-6.83, 7.17, 7.93], [-5.58, 4.99, 7.92], [-5.58, 6.44, 8.46], [-5.58, 6.43, 10.01], [-8.36, 8.05, 9.96], [-5.57, 9.65, 10.02], [-11.15, 0.0, 11.56], [-6.83, 8.93, 12.08], [-9.89, 8.93, 12.08], [-8.36, 6.28, 12.08], [-5.58, 6.44, 12.62], [-8.36, 8.05, 14.34], [-7.1, 5.56, 14.88], [-4.05, 5.56, 14.88], [-5.58, 8.2, 14.88], [-0.0, -0.0, 15.42], [-8.36, 4.83, 16.95], [-5.58, 6.44, 16.97], [-8.36, 8.05, 16.98], [-8.36, 8.05, 18.52], [-9.62, 7.32, 19.05], [-7.1, 7.32, 19.05], [-8.36, 9.5, 19.05], [-8.36, 4.83, 19.59], [-5.58, 6.44, 21.31], [-7.11, 8.72, 22.0], [-9.65, 8.74, 21.89], [-8.39, 6.56, 21.94], [-8.41, 8.02, 22.47], [-8.52, 8.0, 24.01], [-8.5, 4.83, 24.11], [-4.5, 5.81, 25.49], [-5.61, 6.45, 26.31], [-7.0, 5.89, 26.03], [-5.27, 6.05, 27.82], [-5.58, 7.97, 26.21], [-8.3, 8.43, 26.78], [-8.36, 4.83, 7.49], [-7.11, 2.33, 7.93], [-9.62, 2.34, 7.93], [-8.37, 0.16, 7.92], [-8.36, 1.61, 8.46], [-8.37, 1.6, 10.01], [-11.15, 3.22, 9.96], [-8.36, 4.83, 10.02], [-2.79, 4.83, 11.56], [-9.62, 4.1, 12.08], [-1.53, 4.1, 12.08], [-11.15, 1.45, 12.08], [-8.36, 1.61, 12.62], [-0.0, 3.22, 14.34], [-9.89, 0.73, 14.88], [-6.83, 0.73, 14.88], [-8.36, 3.37, 14.88], [-2.79, 4.83, 15.42], [-11.15, 0.0, 16.95], [-8.36, 1.61, 16.97], [-0.0, 3.22, 16.98], [-0.0, 3.22, 18.52], [-1.26, 2.49, 19.05], [-9.89, 2.49, 19.05], [-11.15, 4.67, 19.05], [-11.15, 0.0, 19.59], [-8.36, 1.61, 21.31], [-9.9, 3.98, 21.9], [-1.26, 3.96, 21.86], [-0.0, 1.76, 21.9], [-0.01, 3.22, 22.41], [-0.05, 3.25, 23.95], [-11.15, 0.0, 24.01], [-8.4, 1.77, 23.88], [-8.39, 1.72, 25.42], [-9.62, 0.92, 25.91], [-7.12, 1.01, 25.91], [-8.44, 3.13, 26.03], [-0.05, 2.97, 26.71], [-11.15, 9.65, 7.49], [-9.89, 7.16, 7.93], [-1.25, 7.17, 7.93], [-0.01, 4.99, 7.92], [-0.0, 6.44, 8.46], [-0.0, 6.43, 10.01], [-2.79, 8.05, 9.96], [-11.15, 9.65, 10.02], [-5.57, 0.0, 11.56], [-1.26, 8.93, 12.08], [-4.32, 8.93, 12.08], [-2.79, 6.28, 12.08], [-11.15, 6.44, 12.62], [-2.79, 8.05, 14.34], [-1.53, 5.56, 14.88], [-9.62, 5.56, 14.88], [-0.0, 8.2, 14.88], [-5.58, -0.0, 15.42], [-2.79, 4.83, 16.95], [-0.0, 6.44, 16.97], [-2.79, 8.05, 16.98], [-2.79, 8.05, 18.52], [-4.05, 7.32, 19.05], [-1.53, 7.32, 19.05], [-2.79, 9.5, 19.05], [-2.79, 4.83, 19.59], [-0.0, 6.44, 21.31], [-1.5, 8.74, 21.87], [-4.03, 8.71, 22.03], [-2.75, 6.55, 21.95], [-2.73, 8.01, 22.48], [-2.58, 7.99, 24.01], [-2.67, 4.73, 24.03], [-10.92, 5.48, 25.74], [-11.04, 6.41, 26.93], [-1.15, 5.99, 27.78], [-9.78, 6.21, 27.87], [-11.14, 7.87, 26.54], [-2.83, 8.33, 26.73], [-9.01, 7.6, 42.75], [-9.01, 4.13, 42.74], [-7.15, 9.5, 42.91], [-7.15, 2.24, 42.91], [-7.15, 5.87, 41.76], [-9.0, 1.04, 41.25], [-7.15, 3.46, 40.42], [-7.15, 8.27, 40.42], [-9.0, 5.87, 39.69], [-7.14, 1.04, 39.18], [-9.0, 2.71, 37.96], [-9.0, 9.02, 37.96], [-7.14, 4.67, 37.96], [-7.14, 7.07, 37.96], [-7.14, 1.04, 36.74], [-9.0, 5.87, 36.24], [-7.14, 8.28, 35.49], [-7.14, 3.45, 35.49], [-9.0, 1.04, 34.77], [-7.14, 5.87, 34.23], [-9.01, 7.54, 33.01], [-9.0, 4.2, 33.02], [-7.14, 9.48, 33.05], [-7.14, 2.25, 33.04], [-7.16, 5.87, 31.76], [-9.0, 1.02, 31.4], [-7.19, 3.42, 30.5], [-7.15, 8.32, 30.54], [-9.08, 5.91, 29.8], [-7.14, 1.03, 29.39], [-1.57, 7.6, 42.75], [-1.57, 4.13, 42.74], [-10.86, 9.5, 42.91], [-10.86, 2.24, 42.91], [-10.86, 5.87, 41.76], [-1.57, 1.04, 41.25], [-10.86, 3.46, 40.42], [-10.86, 8.27, 40.42], [-1.57, 5.87, 39.69], [-10.86, 1.04, 39.18], [-1.57, 2.71, 37.96], [-1.57, 9.02, 37.96], [-10.86, 4.67, 37.96], [-10.86, 7.07, 37.96], [-10.86, 1.04, 36.74], [-1.57, 5.87, 36.24], [-10.86, 8.28, 35.49], [-10.86, 3.45, 35.49], [-1.57, 1.05, 34.77], [-10.86, 5.87, 34.24], [-1.57, 7.54, 33.03], [-1.57, 4.19, 33.01], [-10.87, 9.49, 33.05], [-10.85, 2.25, 33.06], [-10.87, 5.87, 31.78], [-1.56, 1.07, 31.39], [-10.8, 3.41, 30.57], [-10.91, 8.32, 30.53], [-1.56, 5.84, 29.8], [-10.82, 1.04, 29.41], [-5.29, 7.6, 42.75], [-5.29, 4.13, 42.74], [-3.43, 9.5, 42.91], [-3.43, 2.24, 42.91], [-3.43, 5.87, 41.76], [-5.29, 1.04, 41.25], [-3.43, 3.46, 40.42], [-3.43, 8.27, 40.42], [-5.29, 5.87, 39.69], [-3.43, 1.04, 39.18], [-5.29, 2.71, 37.96], [-5.29, 9.02, 37.96], [-3.43, 4.67, 37.96], [-3.43, 7.07, 37.96], [-3.43, 1.04, 36.74], [-5.29, 5.87, 36.24], [-3.43, 8.28, 35.49], [-3.43, 3.45, 35.49], [-5.29, 1.04, 34.76], [-3.43, 5.86, 34.23], [-5.28, 7.54, 33.01], [-5.29, 4.2, 33.0], [-3.42, 9.5, 33.06], [-3.43, 2.26, 33.04], [-3.42, 5.86, 31.78], [-5.28, 1.05, 31.38], [-3.45, 3.41, 30.5], [-3.38, 8.33, 30.56], [-5.28, 5.91, 29.79], [-3.41, 1.03, 29.37]], "relaxed_positions_A": [[-2.79, 4.83, 7.49], [-1.53, 2.33, 7.93], [-4.04, 2.34, 7.93], [-2.8, 0.16, 7.92], [-2.79, 1.61, 8.46], [-2.79, 1.6, 10.01], [-5.57, 3.22, 9.96], [-2.79, 4.83, 10.02], [-8.36, 4.83, 11.56], [-4.05, 4.1, 12.08], [-7.1, 4.1, 12.08], [-5.58, 1.45, 12.08], [-2.79, 1.61, 12.62], [-5.58, 3.22, 14.34], [-4.32, 0.73, 14.88], [-1.26, 0.73, 14.88], [-2.79, 3.37, 14.88], [-8.36, 4.83, 15.42], [-5.58, 0.0, 16.95], [-2.79, 1.61, 16.97], [-5.58, 3.22, 16.98], [-5.58, 3.22, 18.52], [-6.83, 2.49, 19.05], [-4.32, 2.49, 19.05], [-5.58, 4.67, 19.05], [-5.58, 0.0, 19.59], [-2.79, 1.61, 21.31], [-4.32, 4.02, 21.95], [-6.83, 4.03, 21.94], [-5.58, 1.82, 21.83], [-5.58, 3.26, 22.45], [-5.59, 3.16, 23.97], [-5.59, 0.14, 24.0], [-2.78, 1.72, 23.85], [-2.79, 1.68, 25.39], [-4.05, 0.96, 25.89], [-1.55, 0.89, 25.89], [-2.75, 3.1, 25.98], [-5.56, 3.09, 26.76], [-5.57, 9.65, 7.49], [-4.32, 7.16, 7.93], [-6.83, 7.17, 7.93], [-5.58, 4.99, 7.92], [-5.58, 6.44, 8.46], [-5.58, 6.43, 10.01], [-8.36, 8.05, 9.96], [-5.57, 9.65, 10.02], [-11.15, 0.0, 11.56], [-6.83, 8.93, 12.08], [-9.89, 8.93, 12.08], [-8.36, 6.28, 12.08], [-5.58, 6.44, 12.62], [-8.36, 8.05, 14.34], [-7.1, 5.56, 14.88], [-4.05, 5.56, 14.88], [-5.58, 8.2, 14.88], [0.0, 0.0, 15.42], [-8.36, 4.83, 16.95], [-5.58, 6.44, 16.97], [-8.36, 8.05, 16.98], [-8.36, 8.05, 18.52], [-9.62, 7.32, 19.05], [-7.1, 7.32, 19.05], [-8.36, 9.5, 19.05], [-8.36, 4.83, 19.59], [-5.58, 6.44, 21.31], [-7.1, 8.73, 21.93], [-9.64, 8.74, 21.83], [-8.38, 6.56, 21.88], [-8.4, 8.02, 22.42], [-8.5, 8.0, 23.95], [-8.52, 4.84, 24.11], [-4.5, 5.81, 25.41], [-5.6, 6.45, 26.25], [-6.99, 5.92, 25.93], [-5.28, 6.03, 27.75], [-5.55, 7.98, 26.15], [-8.29, 8.44, 26.8], [-8.36, 4.83, 7.49], [-7.11, 2.33, 7.93], [-9.62, 2.34, 7.93], [-8.37, 0.16, 7.92], [-8.36, 1.61, 8.46], [-8.37, 1.6, 10.01], [-11.15, 3.22, 9.96], [-8.36, 4.83, 10.02], [-2.79, 4.83, 11.56], [-9.62, 4.1, 12.08], [-1.53, 4.1, 12.08], [-11.15, 1.45, 12.08], [-8.36, 1.61, 12.62], [0.0, 3.22, 14.34], [-9.89, 0.73, 14.88], [-6.83, 0.73, 14.88], [-8.36, 3.37, 14.88], [-2.79, 4.83, 15.42], [-11.15, 0.0, 16.95], [-8.36, 1.61, 16.97], [0.0, 3.22, 16.98], [0.0, 3.22, 18.52], [-1.26, 2.49, 19.05], [-9.89, 2.49, 19.05], [-11.15, 4.67, 19.05], [-11.15, 0.0, 19.59], [-8.36, 1.61, 21.31], [-9.9, 3.97, 21.84], [-1.25, 3.96, 21.81], [0.01, 1.75, 21.83], [0.0, 3.21, 22.36], [-0.02, 3.23, 23.89], [-11.14, -0.02, 24.02], [-8.39, 1.76, 23.84], [-8.38, 1.72, 25.39], [-9.61, 0.93, 25.88], [-7.11, 1.01, 25.88], [-8.43, 3.13, 25.99], [-0.03, 2.97, 26.73], [-11.15, 9.65, 7.49], [-9.89, 7.16, 7.93], [-1.25, 7.17, 7.93], [-0.01, 4.99, 7.92], [-0.0, 6.44, 8.46], [-0.0, 6.43, 10.01], [-2.79, 8.05, 9.96], [-11.15, 9.65, 10.02], [-5.57, 0.0, 11.56], [-1.26, 8.93, 12.08], [-4.32, 8.93, 12.08], [-2.79, 6.28, 12.08], [-11.15, 6.44, 12.62], [-2.79, 8.05, 14.34], [-1.53, 5.56, 14.88], [-9.62, 5.56, 14.88], [0.0, 8.2, 14.88], [-5.58, 0.0, 15.42], [-2.79, 4.83, 16.95], [0.0, 6.44, 16.97], [-2.79, 8.05, 16.98], [-2.79, 8.05, 18.52], [-4.05, 7.32, 19.05], [-1.53, 7.32, 19.05], [-2.79, 9.5, 19.05], [-2.79, 4.83, 19.59], [0.0, 6.44, 21.31], [-1.5, 8.75, 21.82], [-4.03, 8.71, 21.99], [-2.74, 6.55, 21.88], [-2.72, 8.01, 22.43], [-2.55, 7.97, 23.95], [-2.61, 4.78, 24.05], [-11.0, 5.45, 25.62], [-11.05, 6.43, 26.79], [-1.18, 6.09, 27.67], [-9.79, 6.19, 27.71], [-11.1, 7.87, 26.34], [-2.83, 8.35, 26.75], [-9.04, 7.61, 42.76], [-9.04, 4.14, 42.76], [-7.19, 9.51, 42.92], [-7.18, 2.25, 42.93], [-7.18, 5.88, 41.78], [-9.04, 1.05, 41.26], [-7.18, 3.47, 40.44], [-7.19, 8.28, 40.44], [-9.04, 5.88, 39.71], [-7.18, 1.05, 39.2], [-9.04, 2.72, 37.98], [-9.04, 9.03, 37.98], [-7.18, 4.68, 37.98], [-7.18, 7.08, 37.98], [-7.18, 1.05, 36.76], [-9.04, 5.88, 36.26], [-7.18, 8.29, 35.5], [-7.18, 3.46, 35.5], [-9.03, 1.05, 34.76], [-7.18, 5.88, 34.23], [-9.04, 7.54, 33.01], [-9.04, 4.22, 33.01], [-7.18, 9.49, 33.03], [-7.18, 2.27, 33.02], [-7.22, 5.88, 31.72], [-9.04, 1.04, 31.38], [-7.26, 3.45, 30.5], [-7.21, 8.32, 30.54], [-9.21, 5.91, 29.7], [-7.16, 1.04, 29.34], [-1.61, 7.61, 42.76], [-1.61, 4.14, 42.76], [-10.9, 9.51, 42.92], [-10.9, 2.25, 42.93], [-10.9, 5.88, 41.78], [-1.61, 1.05, 41.26], [-10.9, 3.47, 40.44], [-10.9, 8.28, 40.44], [-1.61, 5.88, 39.71], [-10.9, 1.05, 39.2], [-1.61, 2.72, 37.98], [-1.61, 9.03, 37.98], [-10.9, 4.68, 37.98], [-10.9, 7.08, 37.98], [-10.9, 1.05, 36.76], [-1.61, 5.88, 36.26], [-10.9, 8.29, 35.5], [-10.9, 3.46, 35.5], [-1.61, 1.05, 34.76], [-10.9, 5.88, 34.25], [-1.61, 7.54, 33.02], [-1.61, 4.21, 33.02], [-10.9, 9.5, 33.05], [-10.9, 2.26, 33.05], [-10.92, 5.88, 31.79], [-1.61, 1.05, 31.36], [-10.88, 3.44, 30.58], [-10.93, 8.31, 30.56], [-1.53, 5.89, 29.71], [-10.85, 1.03, 29.38], [-5.33, 7.61, 42.76], [-5.33, 4.14, 42.76], [-3.47, 9.51, 42.92], [-3.47, 2.25, 42.93], [-3.47, 5.88, 41.78], [-5.33, 1.05, 41.26], [-3.47, 3.47, 40.44], [-3.47, 8.28, 40.44], [-5.33, 5.88, 39.71], [-3.47, 1.05, 39.2], [-5.32, 2.72, 37.98], [-5.32, 9.03, 37.98], [-3.47, 4.68, 37.98], [-3.47, 7.08, 37.98], [-3.47, 1.05, 36.76], [-5.32, 5.88, 36.26], [-3.47, 8.29, 35.5], [-3.47, 3.46, 35.5], [-5.33, 1.05, 34.75], [-3.47, 5.88, 34.23], [-5.32, 7.53, 32.98], [-5.33, 4.23, 32.97], [-3.47, 9.5, 33.04], [-3.47, 2.27, 33.02], [-3.43, 5.87, 31.75], [-5.32, 1.07, 31.36], [-3.42, 3.45, 30.51], [-3.42, 8.32, 30.56], [-5.29, 5.9, 29.75], [-3.5, 1.04, 29.33]], "largest_force_eV_per_A": 0.066}, "notes_on_the_results": {"warnings": ["The joined cell has rearranged, moving an atom of O in Ba₃P₂O₈ by 2.0 Å, and another search could end elsewhere."]}, "run_times": ["structure search with the learned potential PET-MAD and D3 (246 atoms): 796 s on 16 vCPUs (Intel Xeon).", "r²SCAN+rVV10 potentials and edges of a bulk crystal in our DFT code (13 atoms): 5 s on 16 vCPUs (AMD EPYC).", "HSE06 band edges of a bulk crystal in our DFT code (13 atoms): 21 s on 16 vCPUs (Intel Xeon).", "r²SCAN+rVV10 relaxation of a slab in our DFT code, 2 runs (246 atoms): 14,404 to 26,970 s each on 16 vCPUs (Intel Xeon).", "r²SCAN+rVV10 relaxation of a slab in our DFT code, 6 runs (90 to 246 atoms): 106 to 1,707 s each on 16 vCPUs (Intel Xeon).", "r²SCAN+rVV10 single point of a slab in our DFT code, 2 runs (246 atoms): 749 to 844 s each on 60 vCPUs (Intel Xeon).", "r²SCAN+rVV10 single point of a slab in our DFT code, 4 runs (90 to 156 atoms): 127 to 399 s each on 16 vCPUs (Intel Xeon).", "r²SCAN+rVV10 relaxation of a slab in our DFT code (246 atoms): 22,958 s on 16 vCPUs (Intel Xeon).", "r²SCAN+rVV10 single point of a slab in our DFT code (246 atoms): 8,270 s on 60 vCPUs (Intel Xeon)."]}